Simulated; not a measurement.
{"series": "On bare amorphous Al₂O₃, one Al atom takes 3 Cl and then 2 of a neutral base", "what_changes": "the ligand", "about": "These values are gathered from the members' own records, and the series may have further members that aren't given here. A pair of members is compared in the methods that have both. The methods disagree on it if two put it in opposite orders, each by more than any stated margin, and it's otherwise too close to tell if one is within that margin. Signs are counted likewise. A percentage is null where the mean size is within the margin. Agreement between methods doesn't show that they're right.", "quantities": [{"quantity": "the energy to take up the last ligand, in eV", "methods_and_checks": ["A model of a step in thermal atomic layer etching. Materials and reagents are varied systematically, so this pair needn't be a known or workable etch. Each value is the energy of its equation's right side less the left, so a large positive one is a very unfavourable step. What isn't in square brackets is a gas. Each gas is the one written molecule, though some would condense or form dimers, as those of Al and Ga do strongly. Plane-wave PAW DFT, with no zero-point terms. Learned potentials proposed the structures, r²SCAN+rVV10 converged them, and any other method is a single point on those. RPBE has no dispersion term, so can put a state that dispersion binds, as it does a large adsorbed molecule, far too high. This sort of step hasn't been checked against measurements on surfaces. With two or more ligands on the atom, one search alone can miss a far lower form. "], "members": [{"member": "CO", "note": "[Al with 3 Cl and 1 CO, 3 H] + CO → [Al with 3 Cl and 2 CO, 3 H]. With 3 Cl and 1 CO, 1 proton lies under the surface, and no way there was calculated. So that state's energy isn't that of binding on top. With 3 Cl and 1 CO, 1 of the surface's own O has changed site. That state's energy includes this, on which the methods can differ much. With 3 Cl and 1 CO, the Al atom has moved 2.4 Å from its site, and is already partly removed. With 3 Cl and 2 CO, 1 of the surface's own O has changed site. That state's energy includes this, on which the methods can differ much. With 3 Cl and 2 CO, the Al atom has moved 3.4 Å from its site, and is already partly removed. In r²SCAN+rVV10 the last CO's uptake costs energy. Only forms that hold it on this Al atom were counted, so that state may be a forced one, whose energy includes the cost of opening the site, or a lower form was missed. The bonds that tie the atom to the surface fall from 2 to 1. By a learned potential, the surface with 3 Cl and 2 CO on its Al atom and 3 H on its O atoms is metastable by about 0.7 eV. Its own record lists a doubt.", "r²SCAN+rVV10": 0.36, "HSE06-D3(BJ)": 0.4, "rev-vdW-DF2": 0.29, "RPBE": 0.32, "ωB97M-V": 0.56}, {"member": "NH₃", "note": "[Al with 3 Cl and 1 NH₃, 3 H] + NH₃ → [Al with 3 Cl and 2 NH₃, 3 H]. With 3 Cl and 1 NH₃, 1 proton lies under the surface, and no way there was calculated. So that state's energy isn't that of binding on top. With 3 Cl and 1 NH₃, 1 of the surface's own O has changed site. That state's energy includes this, on which the methods can differ much. With 3 Cl and 1 NH₃, the Al atom has moved 2.4 Å from its site, and is already partly removed. With 3 Cl and 2 NH₃, 1 of the surface's own O has changed site. That state's energy includes this, on which the methods can differ much. With 3 Cl and 2 NH₃, the Al atom has moved 3.4 Å from its site, and is already partly removed. By a learned potential, the surface with 3 Cl and 1 NH₃ on its Al atom and 3 H on its O atoms is metastable by about 0.3 eV. Its own record lists a doubt.", "r²SCAN+rVV10": -0.81, "HSE06-D3(BJ)": -0.81, "rev-vdW-DF2": -0.85, "ωB97M-V": -0.72}, {"member": "PMe₃", "note": "[Al with 3 Cl and 1 PMe₃, 3 H] + PMe₃ → [Al with 3 Cl and 2 PMe₃, 3 H]. With 3 Cl and 1 PMe₃, 1 proton lies under the surface, and no way there was calculated. So that state's energy isn't that of binding on top. With 3 Cl and 1 PMe₃, 1 of the surface's own O has changed site. That state's energy includes this, on which the methods can differ much. With 3 Cl and 1 PMe₃, the Al atom has moved 2.4 Å from its site, and is already partly removed. With 3 Cl and 2 PMe₃, 1 proton lies under the surface, and no way there was calculated. So that state's energy isn't that of binding on top. With 3 Cl and 2 PMe₃, 1 of the surface's own O has changed site. That state's energy includes this, on which the methods can differ much. With 3 Cl and 2 PMe₃, the Al atom has moved 3.7 Å from its site, and is already partly removed. PMe₃ is trimethylphosphine. By a learned potential, the surface with 3 Cl and 2 PMe₃ on its Al atom and 3 H on its O atoms is metastable by about 0.4 eV. Its own record lists a doubt.", "r²SCAN+rVV10": -0.15, "HSE06-D3(BJ)": -0.28, "rev-vdW-DF2": -0.22, "ωB97M-V": -0.18}, {"member": "py", "note": "[Al with 3 Cl and 1 py, 3 H] + pyridine → [Al with 3 Cl and 2 py, 3 H]. With 3 Cl and 1 py, 1 proton lies under the surface, and no way there was calculated. So that state's energy isn't that of binding on top. With 3 Cl and 1 py, 1 of the surface's own O has changed site. That state's energy includes this, on which the methods can differ much. With 3 Cl and 1 py, the Al atom has moved 3.2 Å from its site, and is already partly removed. With 3 Cl and 2 py, 1 proton lies under the surface, and no way there was calculated. So that state's energy isn't that of binding on top. With 3 Cl and 2 py, 1 of the surface's own O has changed site. That state's energy includes this, on which the methods can differ much. With 3 Cl and 2 py, the Al atom has moved 3.9 Å from its site, and is already partly removed. py is pyridine. By a learned potential, the surface with 3 Cl and 1 py on its Al atom and 3 H on its O atoms is metastable by about 0.4 eV. Its own record lists a doubt.", "r²SCAN+rVV10": -0.59, "HSE06-D3(BJ)": -0.63, "rev-vdW-DF2": -0.52, "RPBE": 0.57, "ωB97M-V": -0.66}]}, {"quantity": "the energy for the atom to leave with its ligands, in eV", "methods_and_checks": ["A model of a step in thermal atomic layer etching. Materials and reagents are varied systematically, so this pair needn't be a known or workable etch. Each value is the energy of its equation's right side less the left, so a large positive one is a very unfavourable step. What isn't in square brackets is a gas. Each gas is the one written molecule, though some would condense or form dimers, as those of Al and Ga do strongly. Plane-wave PAW DFT, with no zero-point terms. Learned potentials proposed the structures, r²SCAN+rVV10 converged them, and any other method is a single point on those. RPBE has no dispersion term, so can put a state that dispersion binds, as it does a large adsorbed molecule, far too high. This sort of step hasn't been checked against measurements on surfaces. With two or more ligands on the atom, one search alone can miss a far lower form. "], "members": [{"member": "CO", "note": "[Al with 3 Cl and 2 CO, 3 H] → [vacancy, 3 H] + AlCl₃(CO)₂. With 3 Cl and 2 CO, 1 of the surface's own O has changed site. That state's energy includes this, on which the methods can differ much. With 3 Cl and 2 CO, the Al atom has moved 3.4 Å from its site, and is already partly removed. In r²SCAN+rVV10 the last CO's uptake costs energy. Only forms that hold it on this Al atom were counted, so that state may be a forced one, whose energy includes the cost of opening the site, or a lower form was missed. The bonds that tie the atom to the surface fall from 2 to 1. Around the vacancy, 1 of the surface's own O has changed site. That state's energy includes this, on which the methods can differ much. By a learned potential, the surface with 3 Cl and 2 CO on its Al atom and 3 H on its O atoms is metastable by about 0.7 eV. Its own record lists a doubt.", "r²SCAN+rVV10": 2.25, "HSE06-D3(BJ)": 2.31, "rev-vdW-DF2": 2.07, "RPBE": 0.85, "ωB97M-V": 2.27}, {"member": "NH₃", "note": "[Al with 3 Cl and 2 NH₃, 3 H] → [vacancy, 3 H] + AlCl₃(NH₃)₂. With 3 Cl and 2 NH₃, 1 of the surface's own O has changed site. That state's energy includes this, on which the methods can differ much. With 3 Cl and 2 NH₃, the Al atom has moved 3.4 Å from its site, and is already partly removed. Around the vacancy, 1 of the surface's own O has changed site. That state's energy includes this, on which the methods can differ much. Its own record lists a doubt.", "r²SCAN+rVV10": 2.49, "HSE06-D3(BJ)": 2.58, "rev-vdW-DF2": 2.35, "RPBE": 1.09, "ωB97M-V": 2.55}, {"member": "PMe₃", "note": "[Al with 3 Cl and 2 PMe₃, 3 H] → [vacancy, 3 H] + AlCl₃(PMe₃)₂. With 3 Cl and 2 PMe₃, 1 proton lies under the surface, and no way there was calculated. So that state's energy isn't that of binding on top. With 3 Cl and 2 PMe₃, 1 of the surface's own O has changed site. That state's energy includes this, on which the methods can differ much. With 3 Cl and 2 PMe₃, the Al atom has moved 3.7 Å from its site, and is already partly removed. Around the vacancy, 1 of the surface's own O has changed site. That state's energy includes this, on which the methods can differ much. By a learned potential, the surface with 3 Cl and 2 PMe₃ on its Al atom and 3 H on its O atoms is metastable by about 0.4 eV. Its own record lists a doubt.", "r²SCAN+rVV10": 1.97, "HSE06-D3(BJ)": 2.17, "rev-vdW-DF2": 1.85, "RPBE": -0.26, "ωB97M-V": 2.23}, {"member": "py", "note": "[Al with 3 Cl and 2 py, 3 H] → [vacancy, 3 H] + AlCl₃(py)₂. With 3 Cl and 2 py, 1 proton lies under the surface, and no way there was calculated. So that state's energy isn't that of binding on top. With 3 Cl and 2 py, 1 of the surface's own O has changed site. That state's energy includes this, on which the methods can differ much. With 3 Cl and 2 py, the Al atom has moved 3.9 Å from its site, and is already partly removed. Around the vacancy, 1 of the surface's own O has changed site. That state's energy includes this, on which the methods can differ much. By a learned potential, the surface with 3 Cl and 2 py on its Al atom and 3 H on its O atoms is metastable by about 0.3 eV. Its own record lists a doubt.", "r²SCAN+rVV10": 2.44, "HSE06-D3(BJ)": 2.6, "rev-vdW-DF2": 2.28, "RPBE": 0.27, "ωB97M-V": 2.67}], "agreement": {"margin": 0.03, "all methods but RPBE": {"on_each_member's_sign": {"agree": 4, "disagree": 0}, "on_each_pair's_order": {"agree": 5, "disagree": 1}}, "all methods": {"on_each_member's_sign": {"agree": 3, "disagree": 1}, "on_each_pair's_order": {"agree": 4, "disagree": 2}}, "HSE06-D3(BJ) against r²SCAN+rVV10": {"on_each_member's_sign": {"agree": 4, "disagree": 0}, "on_each_pair's_order": {"agree": 5, "disagree": 0, "too_close_to_tell": 1}, "mean_difference": 0.128, "mean_absolute_difference_as_percent_of_the_mean_size": 5.6, "mean_absolute_difference_in_changes_between_members_as_percent_of_their_mean_size": 28.0}, "rev-vdW-DF2 against r²SCAN+rVV10": {"on_each_member's_sign": {"agree": 4, "disagree": 0}, "on_each_pair's_order": {"agree": 6, "disagree": 0}, "mean_difference": -0.15, "mean_absolute_difference_as_percent_of_the_mean_size": 6.6, "mean_absolute_difference_in_changes_between_members_as_percent_of_their_mean_size": 11.4}, "ωB97M-V against r²SCAN+rVV10": {"on_each_member's_sign": {"agree": 4, "disagree": 0}, "on_each_pair's_order": {"agree": 5, "disagree": 1}, "mean_difference": 0.142, "mean_absolute_difference_as_percent_of_the_mean_size": 6.2, "mean_absolute_difference_in_changes_between_members_as_percent_of_their_mean_size": 50.9}, "RPBE against r²SCAN+rVV10": {"on_each_member's_sign": {"agree": 3, "disagree": 1}, "on_each_pair's_order": {"agree": 5, "disagree": 1}, "mean_difference": -1.8, "mean_absolute_difference_as_percent_of_the_mean_size": 78.7, "mean_absolute_difference_in_changes_between_members_as_percent_of_their_mean_size": 186.3}}}, {"quantity": "the energy of the whole removal from this site, in eV", "methods_and_checks": ["A model of a step in thermal atomic layer etching. Materials and reagents are varied systematically, so this pair needn't be a known or workable etch. Each value is the energy of its equation's right side less the left, so a large positive one is a very unfavourable step. What isn't in square brackets is a gas. Each gas is the one written molecule, though some would condense or form dimers, as those of Al and Ga do strongly. Plane-wave PAW DFT, with no zero-point terms. Learned potentials proposed the structures, r²SCAN+rVV10 converged them, and any other method is a single point on those. RPBE has no dispersion term, so can put a state that dispersion binds, as it does a large adsorbed molecule, far too high. This sort of step hasn't been checked against measurements on surfaces. With two or more ligands on the atom, one search alone can miss a far lower form. "], "members": [{"member": "CO", "note": "[surface] + 3 HCl + 2 CO → [vacancy, 3 H] + AlCl₃(CO)₂. Around the vacancy, 1 of the surface's own O has changed site. That state's energy includes this, on which the methods can differ much. Its own record lists a doubt.", "r²SCAN+rVV10": -3.08, "HSE06-D3(BJ)": -2.92, "rev-vdW-DF2": -2.75, "RPBE": -2.31, "ωB97M-V": -2.65}, {"member": "NH₃", "note": "[surface] + 3 HCl + 2 NH₃ → [vacancy, 3 H] + AlCl₃(NH₃)₂. Around the vacancy, 1 of the surface's own O has changed site. That state's energy includes this, on which the methods can differ much. Its own record lists a doubt.", "r²SCAN+rVV10": -4.81, "HSE06-D3(BJ)": -4.66, "rev-vdW-DF2": -4.35, "RPBE": -3.74, "ωB97M-V": -4.59}, {"member": "PMe₃", "note": "[surface] + 3 HCl + 2 PMe₃ → [vacancy, 3 H] + AlCl₃(PMe₃)₂. Around the vacancy, 1 of the surface's own O has changed site. That state's energy includes this, on which the methods can differ much. Its own record lists a doubt.", "r²SCAN+rVV10": -4.63, "HSE06-D3(BJ)": -4.64, "rev-vdW-DF2": -4.18, "RPBE": -3.33, "ωB97M-V": -4.31}, {"member": "py", "note": "[surface] + 3 HCl + 2 pyridine → [vacancy, 3 H] + AlCl₃(py)₂. Around the vacancy, 1 of the surface's own O has changed site. That state's energy includes this, on which the methods can differ much. Its own record lists a doubt.", "r²SCAN+rVV10": -4.66, "HSE06-D3(BJ)": -4.53, "rev-vdW-DF2": -4.25, "RPBE": -3.32, "ωB97M-V": -4.48}], "agreement": {"margin": 0.03, "all methods but RPBE": {"on_each_member's_sign": {"agree": 4, "disagree": 0}, "on_each_pair's_order": {"agree": 4, "disagree": 1, "too_close_to_tell": 1}}, "all methods": {"on_each_member's_sign": {"agree": 4, "disagree": 0}, "on_each_pair's_order": {"agree": 4, "disagree": 1, "too_close_to_tell": 1}}, "HSE06-D3(BJ) against r²SCAN+rVV10": {"on_each_member's_sign": {"agree": 4, "disagree": 0}, "on_each_pair's_order": {"agree": 4, "disagree": 0, "too_close_to_tell": 2}, "mean_difference": 0.107, "mean_absolute_difference_as_percent_of_the_mean_size": 2.6, "mean_absolute_difference_in_changes_between_members_as_percent_of_their_mean_size": 10.2}, "rev-vdW-DF2 against r²SCAN+rVV10": {"on_each_member's_sign": {"agree": 4, "disagree": 0}, "on_each_pair's_order": {"agree": 5, "disagree": 0, "too_close_to_tell": 1}, "mean_difference": 0.413, "mean_absolute_difference_as_percent_of_the_mean_size": 9.6, "mean_absolute_difference_in_changes_between_members_as_percent_of_their_mean_size": 8.2}, "ωB97M-V against r²SCAN+rVV10": {"on_each_member's_sign": {"agree": 4, "disagree": 0}, "on_each_pair's_order": {"agree": 5, "disagree": 0, "too_close_to_tell": 1}, "mean_difference": 0.287, "mean_absolute_difference_as_percent_of_the_mean_size": 6.7, "mean_absolute_difference_in_changes_between_members_as_percent_of_their_mean_size": 16.3}, "RPBE against r²SCAN+rVV10": {"on_each_member's_sign": {"agree": 4, "disagree": 0}, "on_each_pair's_order": {"agree": 5, "disagree": 0, "too_close_to_tell": 1}, "mean_difference": 1.12, "mean_absolute_difference_as_percent_of_the_mean_size": 26.1, "mean_absolute_difference_in_changes_between_members_as_percent_of_their_mean_size": 37.2}}}]}